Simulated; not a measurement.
{"property": "local vibrational modes of a defect", "host": "polar orthorhombic HfO₂", "formula": "HfO2", "defect": "C on a site of O paired with C on a site of O", "symbol": "C_O–C_O", "charge": "+4", "space_group_of_the_host": "Pca2_1", "series": ["Local modes of C on a site of O paired with another defect, in polar orthorhombic HfO₂", "Local modes of C_O–C_O in polar orthorhombic HfO₂, by charge", "Local modes of C_O–C_O(+4) across hosts"], "method": "Every value is calculated by DFT, and not measured, in the plane-wave PAW program VASP 6.6.1, and is in the meta-GGA r²SCAN unless it's under another method's name. The cell has 96 sites, on the lattice of r²SCAN in our DFT code, with one mean-value k-point, a cutoff of 500 eV and the PAW files C_GW_new, Hf_sv_GW and O_GW_new. Its charge has a uniform background, and its forces no correction for that. Each run began with a rough one in PBEsol, from neutral atoms, whose mismatch in charge can set off a BRMIX warning there. The form and spin that it starts from were the lowest at this charge in HSE06, in a search of many sites, shapes and spins in our DFT code, on an earlier build, in which this charge is stable for some Fermi levels. That leaves out states whose carrier spreads into the host's bands. Such a search misses a lower form in about 4% of cases. r²SCAN relaxed that start, and moved each light atom (C#2 and C#1) by ±0.02 Å along three axes. The other force constants began as the perfect supercell's in r²SCAN, with guessed springs for new bonds. Those that a local mode needs were then calculated, by further moves along it, until at least 95% of it lay along calculated moves. That analysis is by our own code. To compare methods, the screened hybrid HSE06 and the GGAs PBEsol and RPBE were each set to relax the defect in that cell, and to move it there along the highest of those modes, up to three (only the highest of a degenerate set), allowing for a small change in their shape. All keep that one lattice. Each method's own would change its values. There is no dispersion term, spin–orbit coupling, temperature or zero-point expansion of the lattice.", "lab_check": "For modes of heavier atoms, r²SCAN passed a check against 45 measured lines in semiconductors, with none in an oxide. It found no mode for one. Its harmonic values of the rest were 2.0% off on average and 9% at worst, and its changes between defects in one host were 8% off, with the right sign in 269 of the 270 that were over 3%. HSE06 was about 2% off, and PBEsol and RPBE 3 to 4% too low. Over both H and heavier atoms, 45 isotope shifts were 4.6% off. Most of the measured lines were read in abstracts, reviews and tables, and no mode in a gap of the host's bands was among them.", "known_error": "In 95 defects in oxides, nitrides and other crystals with wide gaps, a cell of about twice this size changed local modes by 0.5% on average and 2.6% at most, but for one that relaxed otherwise. A 2×2×2 k-mesh changed those of about 120 defects by 0.2% on average and 3% at most. Harder PAW files at 950 eV changed 115 defects' modes by 0.5% on average and 7% at most. Moving every atom changed three defects' by at most 0.2%. A mode near a band's edge can count as local in one cell and not in another, and one can be missed if it's weakly localised, above all in a gap, or if it lies mostly on a displaced neighbour. Under 1,000 cm⁻¹ HSE06's values, which come from its forces, are now and then rough. ", "definitions": "A local mode here lies outside the perfect crystal's phonon bands (over 1% above their top, or in a gap and 2.5% clear of them), and has at least 30% of its kinetic energy on the light atoms and their neighbours. The defect's other atoms may have modes of their own, which are given apart, and only where they were calculated and lie over 2% above the bands. The point group is that of the atoms within about 3 Å of the defect, to 0.05 Å. Modes that it makes degenerate are given as one, at their mean, since the cell's shape and its k-points can split them, and can lower the point group too. Wavenumbers are harmonic unless they're called anharmonic, and are for each element's commonest isotope. Whether a mode shows in infrared absorption or Raman scattering isn't calculated. A light atom's force constants and own wavenumbers are with every other atom held, along its three principal axes, and aren't lines of a spectrum. Its quartiles are those of the wavenumbers among which its kinetic energy along that axis is shared once all atoms move. Inside the host's bands these are rough, since they rest mostly on the perfect crystal's force constants, and are no sharp lines. A small v is a vacancy.", "notes": ["In the run with a net spin of 2 μB the energy stopped changing before the density was self-consistent, so that energy is rough."], "structure_in_r²SCAN": {"shape": "One C lies between the sites, with 1 C at 1.34 Å, 2 O at 1.37 Å and 3 Hf at 2.41 to 2.65 Å. One C lies 0.48 Å from a 4-fold site of O, with 1 C at 1.34 Å, 4 Hf at 2.24 to 2.58 Å and 6 O at 2.38 to 2.87 Å. A 4-fold site of O is empty, 2.51 Å from the C and 2.12 Å from the C. Those two atoms are 1.34 Å apart.", "point_group": "C1", "atoms_Å": {"C#1": "0.000 0.000 0.000", "C#2": "-0.375 1.280 -0.166", "O#3": "-0.892 -1.037 0.040", "O#4": "1.282 -0.485 0.003", "Hf#5": "-2.307 0.577 0.711", "Hf#6": "0.831 3.025 0.724", "Hf#7": "1.136 0.589 -2.038", "Hf#8": "-1.576 2.895 -1.775", "Hf#9": "0.749 -2.425 0.754", "O#10": "-0.998 3.852 -0.024", "O#11": "2.282 1.839 -0.625"}, "largest_force_left_eV/Å": 0.009}, "electrons_in_r²SCAN": {"net_spin_μB": 0, "least_gap_within_one_spin_at_the_k_point_eV": 3.27, "energies_of_other_net_spins_above_it_unrelaxed_eV": {"2 μB": 2.96}}, "top_of_the_host's_phonon_bands_in_r²SCAN": "786 cm⁻¹, from the force constants of a perfect cell of 144 sites. Those lack the long-range field of the longest longitudinal optical waves, which may lie higher, or in a gap. Without that field a gap among the optical bands can also close, and a mode in it then isn't listed.", "local_modes": [{"r²SCAN_wavenumber_cm⁻¹": 1505, "degeneracy": 1, "lies": "91% above the host's phonon bands", "motion": "It's shared by C#1 and C#2.", "shares_of_its_kinetic_energy": {"C#1": 0.56, "C#2": 0.42}, "moves_for_a_longest_of_1": {"C#1": "0.26 -0.96 0.13", "C#2": "-0.20 0.84 -0.10", "O#3": "0.00 0.05 0.00", "O#4": "-0.03 0.06 -0.02"}, "changes_of_bonds_with_those_moves": {"C#1–C#2": 1.87, "C#2–Hf#5": 0.13, "C#2–Hf#6": -0.49, "C#2–O#3": 0.73, "C#2–O#4": 0.69, "C#2–Hf#7": 0.28, "C#2–Hf#8": -0.68, "C#2–O#10": -0.89, "C#1–O#3": -0.6, "C#1–O#4": -0.64, "C#1–Hf#7": 0.22, "C#1–Hf#5": 0.43, "C#1–Hf#9": -0.99}, "isotopes_in_r²SCAN": [{"change": "¹³C in place of ¹²C at C#2 and C#1", "wavenumber_cm⁻¹": 1447, "shift_cm⁻¹": -58.5}], "by_method_cm⁻¹": {"r²SCAN": 1505, "HSE06": 1533, "PBEsol": 1478, "RPBE": 1482}, "methods'_range_as_%_of_their_mean": 3.7}, {"r²SCAN_wavenumber_cm⁻¹": 1089, "degeneracy": 1, "lies": "38% above the host's phonon bands", "shares_of_its_kinetic_energy": {"C#1": 0.73, "O#3": 0.12, "O#4": 0.1, "C#2": 0.03}, "moves_for_a_longest_of_1": {"C#1": "0.96 0.25 -0.14", "C#2": "-0.20 -0.03 0.03", "O#3": "-0.26 -0.24 0.01", "O#4": "-0.32 0.03 0.01"}, "changes_of_bonds_with_those_moves": {"C#2–Hf#5": -0.19, "C#2–Hf#6": 0.12, "C#2–O#3": 0.21, "C#2–O#4": -0.12, "C#2–Hf#7": 0.13, "C#2–O#11": 0.23, "C#1–O#3": 1.17, "C#1–O#4": -1.11, "C#1–Hf#7": -0.64, "C#1–Hf#5": 0.88}, "isotopes_in_r²SCAN": [{"change": "¹³C in place of ¹²C at C#2 and C#1", "wavenumber_cm⁻¹": 1057, "shift_cm⁻¹": -32.3}], "by_method_cm⁻¹": {"r²SCAN": 1089, "HSE06": 1164, "PBEsol": 1091, "RPBE": 1076}, "methods'_range_as_%_of_their_mean": 8.0}, {"r²SCAN_wavenumber_cm⁻¹": 951, "degeneracy": 1, "lies": "21% above the host's phonon bands", "shares_of_its_kinetic_energy": {"C#2": 0.28, "O#3": 0.28, "O#4": 0.26, "C#1": 0.15}, "moves_for_a_longest_of_1": {"C#1": "-0.25 0.67 -0.06", "C#2": "-0.17 0.99 -0.04", "O#3": "-0.36 -0.78 0.05", "O#4": "0.70 -0.45 0.07", "O#11": "0.05 -0.01 0.01"}, "changes_of_bonds_with_those_moves": {"C#1–C#2": 0.27, "C#2–Hf#5": 0.17, "C#2–Hf#6": -0.66, "C#2–O#3": 1.76, "C#2–O#4": 1.64, "C#2–Hf#7": 0.34, "C#2–Hf#8": -0.73, "C#2–O#10": -1.03, "C#1–O#3": 1.17, "C#1–O#4": 1.29, "C#1–Hf#5": -0.38, "C#1–Hf#9": 0.71}, "isotopes_in_r²SCAN": [{"change": "¹³C in place of ¹²C at C#2 and C#1", "wavenumber_cm⁻¹": 935, "shift_cm⁻¹": -15.7}], "by_method_cm⁻¹": {"r²SCAN": 951, "HSE06": 991, "PBEsol": 939, "RPBE": 933}, "methods'_range_as_%_of_their_mean": 6.1}, {"r²SCAN_wavenumber_cm⁻¹": 807, "degeneracy": 1, "lies": "3% above the host's phonon bands, but so near them that the longest longitudinal optical waves, which the cell lacks, may reach it", "shares_of_its_kinetic_energy": {"C#2": 0.47, "O#4": 0.15, "O#3": 0.11, "C#1": 0.1}, "moves_for_a_longest_of_1": {"C#1": "0.00 -0.07 -0.45", "C#2": "-0.95 -0.19 0.26", "O#3": "-0.02 0.41 0.11", "O#4": "0.31 -0.33 0.17", "O#11": "0.17 0.04 -0.02"}, "changes_of_bonds_with_those_moves": {"C#2–Hf#5": -0.99, "C#2–Hf#6": 0.54, "C#2–O#3": -0.8, "C#2–O#4": 0.96, "C#2–Hf#7": 0.71, "C#2–Hf#8": -0.16, "C#2–O#11": 1.17, "C#1–O#3": -0.33, "C#1–O#4": 0.38, "C#1–Hf#7": -0.37, "C#1–Hf#5": 0.14}, "isotopes_in_r²SCAN": [{"change": "¹³C in place of ¹²C at C#2 and C#1", "no_value": "It then mixes with other modes, or no longer counts as local."}]}], "light_atoms_in_r²SCAN": [{"atom": "C#2", "neighbours_Å": {"C#1": 1.345, "Hf#5": 2.235, "Hf#6": 2.3, "O#3": 2.384, "O#4": 2.427, "Hf#7": 2.503, "Hf#8": 2.577, "O#10": 2.65, "O#11": 2.754}, "principal_axes": [{"axis": "-0.22 0.97 -0.09", "force_constant_eV/Å²": 56.5, "own_wavenumber_cm⁻¹": 1131, "quartiles_cm⁻¹": [690, 950, 1510]}, {"axis": "0.97 0.21 -0.12", "force_constant_eV/Å²": 22.6, "own_wavenumber_cm⁻¹": 716, "quartiles_cm⁻¹": [520, 780, 810]}, {"axis": "0.10 0.11 0.99", "force_constant_eV/Å²": 8.12, "own_wavenumber_cm⁻¹": 429, "quartiles_cm⁻¹": [300, 360, 450]}]}, {"atom": "C#1", "neighbours_Å": {"C#2": 1.345, "O#3": 1.369, "O#4": 1.37, "Hf#7": 2.406, "Hf#5": 2.483, "Hf#9": 2.648}, "principal_axes": [{"axis": "-0.28 0.95 -0.13", "force_constant_eV/Å²": 64.9, "own_wavenumber_cm⁻¹": 1213, "quartiles_cm⁻¹": [650, 1510, 1510]}, {"axis": "0.95 0.25 -0.22", "force_constant_eV/Å²": 40.4, "own_wavenumber_cm⁻¹": 957, "quartiles_cm⁻¹": [760, 1090, 1090]}, {"axis": "0.17 0.18 0.97", "force_constant_eV/Å²": 21.1, "own_wavenumber_cm⁻¹": 691, "quartiles_cm⁻¹": [600, 780, 780]}]}], "bonds_by_method_Å": {"C#1–C#2": {"r²SCAN": 1.345, "HSE06": 1.345, "PBEsol": 1.354, "RPBE": 1.353}}, "host_crystal": {"primitive_cell_Å": ["0.0000 5.0301 0.0000", "0.0000 0.0000 5.0588", "5.2461 0.0000 0.0000"], "supercell_matrices": {"96 sites": [[0, 0, 2], [1, 2, 0], [-2, 0, 1]]}}, "run_times": ["r²SCAN relaxation, force constants and local modes, in VASP, in the small cell (96 atoms): 8,270 s on 32 vCPUs (Intel Xeon).", "HSE06 relaxation and displacements, in VASP, in the small cell (96 atoms): 7,042 s on 32 vCPUs (AMD EPYC).", "PBEsol relaxation and displacements, in VASP, in the small cell (96 atoms): 1,648 s on 16 vCPUs (AMD EPYC).", "RPBE relaxation and displacements, in VASP, in the small cell (96 atoms): 1,310 s on 16 vCPUs (AMD EPYC).", "r²SCAN single point at another spin, in VASP, in the small cell (96 atoms): 182 s on 32 vCPUs (Intel Xeon)."]}